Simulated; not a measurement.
{"film": "amorphous InGaZnO₄ of low density (5.53 g/cm³)", "defect": "one added O", "series": "Added O atoms in amorphous InGaZnO₄ of low density (5.53 g/cm³), from site to site", "method": "Plane-wave PAW DFT in our DFT code, at the one k-point (¼, ¼, ¼) and at the film's own fixed lattice. r²SCAN found the structures, with the middle of a smooth cutoff at 330 eV in the searches and then at 540 eV. HSE06, DD-PBE0 and HISS are single points at those structures, at 510 eV. DD-PBE0 has 1/ε∞ = 0.292 of exact exchange, by the film's calculated ε∞, and HISS is a double range-separated hybrid. An even number of electrons was relaxed without spin, and then tested for a lower magnetic state in r²SCAN, but in the hybrids only at a peroxide's saddles with a narrow gap. \"HSE06, relaxed\" is no single point, but has each structure converged again in HSE06. At each charge DFT relaxed starting structures about the site. Where a first round of those gave a form of the wanted sort, with an even number of electrons, a learned potential proposed more. The lowest form of that sort was taken, which needn't be the lowest in the cell. Where hops were searched, it then settled, step by step, into any lower minimum that it reaches with its charge kept, either over less than 0.2 eV or, if that minimum is no hop away, by a way no higher than its lowest hop. The film wasn't annealed about it. At −2 the added O is an oxide ion like the rest, and is taken to be the one that is left over when all O are matched to the perfect film's sites by the least movement. At 0 two O are bonded, as a peroxide. The first starts lay within about 3.5 Å of the chosen O, and were followed wherever they relaxed to. The charge −1, which has one hole within 4.2 Å of the added O, was searched from their forms. A single hole counts as trapped if two atoms have at least 0.45 of its spin in r²SCAN, by Hirshfeld's moments. r²SCAN tends to spread a hole, and to distort the film too little about it. It may find none where a hybrid would, and the hybrids' single points may bind one too weakly. That, or a missed form, would make the correlation energy U too low. So a hole was also relaxed in HSE06 directly, with the metals pushed back from one O near the defect, and the spin set there. It began from r²SCAN's lowest minimum, or from the form with no hole, and r²SCAN's starts may include its result. In \"HSE06, relaxed\", levels and comparisons between sites take the lower of the two forms, unless that hole went over 4.2 Å away. Where it's over 0.1 eV the lower, those comparisons leave out the other methods' values that involve this charge, as a film's means always do. They leave out those values in every method where HSE06's hole didn't stay at the defect, and r²SCAN's lies over 0.2 eV above one that spread or went elsewhere. A hop moves the defect by over 1.5 Å, or changes which anions are bonded to each other. It keeps its charge all the way, and in r²SCAN has a barrier back of at least 0.15 eV. Ways on which the charge leaves for a band weren't aimed at, and don't count. An oxide ion often moves by pushing on the next, so any O within 3 Å of it may make that move. But where the spare's own place moves no more than 1.5 Å, it's called a rearrangement, and isn't ranked among the ion's hops. A peroxide's paths were searched without spin, so a lower one on which its two holes part would be missed. A hop's barrier is r²SCAN's highest saddle over the start, with no zero-point energy or correction for images. Where it has several, those within 0.1 eV of that one were tested too, and some lower ones, as where its prefactor is large. So was every saddle at which a peroxide's bond is over 1.6 Å long, or shared with a third O, as the hybrids raise those. Its rate adds the waiting time over any of them that lengthens the wait by a quarter or more in some method. An untested one may still be the slowest. A rate is along that one way, and counts no time in any minimum but the start. A hop's end may fall further. A single hop may be undone, so these aren't the activation energies of diffusion. Climbing-image nudged elastic bands (NEBs) ran towards the likeliest neighbouring minima. A saddle was sought at each hump, and any that converged was relaxed down both sides, until saddles, or NEBs with no hump, joined the two ends, or a few rounds had run. The lowest hops found are given, with each sort of end in turn. Rates are from harmonic transition-state theory with quantum modes and no thermal expansion, times Skodje and Truhlar's tunnelling factor for a parabolic barrier. A prefactor is one saddle's rate divided by exp(−barrier/kT), so it includes the zero-point energy, which the barrier leaves out. Every method's rate has r²SCAN's prefactor, in which any other mode within 15 cm⁻¹ of zero counts as 15. The modes are the whole cell's, at the lower cutoff. Structures and charges are r²SCAN's. A way that was still unjoined after a few rounds of NEBs was dropped, unless those put it under every joined hop, in which case more were run. In, Ga and Zn count as bonded to O, F or N within 2.65, 2.35 and 2.5 Å, and to Cl within 0.35 more. Two anions are bonded within 2.1 Å, or 2.3 with Cl. A metal's count of O leaves out an added O₂. Its bond to O is broken or made if it passes that length by 0.15 Å on both sides.", "film's_making": "The film is modelled by 8 cubic, periodic and stoichiometric cells of 168 atoms, with no surface and no hydrogen of their own. A learned potential cooled each from a melt, at 10 K/ps from 1,900 to 700 K, in a swollen box that it then released, which left it less dense, with wider voids. r²SCAN relaxed the cells to zero pressure, though a cube keeps a shear stress of about 1 GPa, and aged them: it put a vacancy (neutral, and +2) or a proton at each O, or a hydride beside each metal atom, relaxed, undid that and relaxed again, and kept any form that was over 0.04 eV lower with no O–O or metal–metal bond. A wider search can still find lower ones. A sputtered or ALD film isn't made so, and its structure may differ.", "known_errors": "At 14 sites of seven such defects in two compositions, r²SCAN's search was repeated with about twice the starts and paths. Two, of F and Cl in an O's place, found lower starts and hadn't ended. Of the others' 14 lowest barriers, eight stayed within 0.05 eV, and six fell, by 3 to 23%, so a lower hop is often missed. Converged again in cells four times as large, in r²SCAN at the lower cutoff, 13 barriers moved by 0.06 eV (root mean square; 4% of their mean), and one of them by about 20%. Another, which moves 26 atoms, didn't converge there. At the same structures, 94 r²SCAN barriers, none of them O₂'s, differed in VASP by 0.05 eV (root mean square; 4% of their mean), and the oxide ion's by 9%. Against the RPA at the same structures, 131 barriers of F, Cl, N₂ and the oxide ion differed by 8% in r²SCAN, 4% in HSE06, 5% in DD-PBE0 and 14% in HISS (root mean squares, over their mean of 1.3 eV). But 31 of a peroxide were on average 5% under the RPA's in r²SCAN, and 28% over it in HSE06, 33% in DD-PBE0 and 55% in HISS. These defects' prefactors weren't tested, and nor was the harmonic approximation.", "lab_check": "We know of no measured barrier or rate that is surely this defect's, so these values are unchecked.", "cell": {"atoms": "In24 Ga24 Zn24 O96", "side_Å": 13.14, "film's_density_g/cm³": 5.53}, "site": "cell 7, site 152, an O that was chosen at random, apart from its cell's others", "charges": [{"charge": "−2", "start": {"it_is": "an oxide ion", "its_anions": [{"atom": "O", "its_metals_(and_how_many_O_each_has)": "Ga at 1.91 Å (5 O), Zn at 2.13 Å (5 O), In at 2.21 Å (6 O), In at 2.23 Å (5 O)", "Bader_charge_e": -1.32}]}, "other_charges'_lowest_forms,_with_electrons_at_the_conduction_edge": {"0": {"away_Å": 0.9, "over_this_start,_with_that_move_but_no_barrier_eV": {"r²SCAN": 1.54, "HSE06": 1.87, "DD-PBE0": 2.79, "HISS": 2.67, "HSE06, relaxed": 1.93}}, "−1": {"away_Å": 0.6, "over_this_start,_with_that_move_but_no_barrier_eV": {"r²SCAN": 0.81, "HSE06": 1.51, "DD-PBE0": 2.06, "HISS": 2.12, "HSE06, relaxed": 1.34}}}, "search": "22 relaxations at neighbouring places, 18 NEBs and 22 saddles, some of which may be the same", "hops": [{"hop": "the spare oxide ion moves on", "the_spare's_place_moves,_whichever_O_takes_it,_by_Å": 6.1, "saddles_on_the_way": 4, "film's_change": {"furthest_move": "O by 2.73 Å", "move_over_0.5_Å": "10 O, 1 Ga and 1 Zn", "bonds_broken": "3 In–O, 2 Ga–O and 4 Zn–O", "bonds_made": "6 In–O, 2 Ga–O and 3 Zn–O"}, "saddle": {"its_unstable_mode_moves_most": "O", "moving_O's_metals": "Ga at 1.77 Å (4 O), Zn at 1.88 Å (4 O), In at 2.20 Å (5 O)", "atoms_within_3.5_Å_of_the_moving_O_xyz": "O 0.00 0.00 0.00; Ga 0.67 -0.87 1.39; Zn -1.05 0.99 -1.20; In 1.72 -0.27 -1.34; O 2.38 -0.71 0.63; O 0.74 1.43 -2.04; O -2.33 -0.55 -1.34; O 0.14 -0.22 2.98; Zn 1.39 2.58 0.69; O 0.74 -1.95 -2.22; Zn -1.20 -2.09 -1.91; O 0.34 -2.70 1.51", "imaginary_wavenumber_cm⁻¹": 110}, "end": {"it_is": "an oxide ion", "its_anions": [{"atom": "O", "its_metals_(and_how_many_O_each_has)": "Ga at 1.86 Å (5 O), In at 2.13 Å (6 O), In at 2.16 Å (6 O), In at 2.20 Å (6 O)", "Bader_charge_e": -1.3}]}, "end_over_the_start_eV": {"r²SCAN": 0.19, "HSE06": 0.24, "DD-PBE0": 0.25, "HISS": 0.3, "HSE06, relaxed": 0.25}, "barrier_eV": {"r²SCAN": 0.66, "HSE06": 0.6, "DD-PBE0": 0.58, "HISS": 0.54, "HSE06, relaxed": 0.61}, "barrier's_range_across_methods": {"eV": 0.12, "percent_of_their_mean": 20}, "zero-point_change_eV": 0.07, "rates": {"100 °C": {"prefactor_THz": 0.28, "log10_of_the_rate_per_second": {"r²SCAN": 2.6, "HSE06": 3.3, "DD-PBE0": 3.6, "HISS": 4.2, "HSE06, relaxed": 3.2}, "range_in_decades": 1.6}, "250 °C": {"prefactor_THz": 0.39, "log10_of_the_rate_per_second": {"r²SCAN": 5.3, "HSE06": 5.8, "DD-PBE0": 6.0, "HISS": 6.4, "HSE06, relaxed": 5.7}, "range_in_decades": 1.1}, "400 °C": {"prefactor_THz": 0.45, "log10_of_the_rate_per_second": {"r²SCAN": 6.7, "HSE06": 7.1, "DD-PBE0": 7.3, "HISS": 7.6, "HSE06, relaxed": 7.1}, "range_in_decades": 0.9}}}, {"hop": "the spare oxide ion moves on", "the_spare's_place_moves,_whichever_O_takes_it,_by_Å": 3.83, "saddles_on_the_way": 1, "film's_change": {"furthest_move": "O by 2.10 Å", "move_over_0.5_Å": "5 O and 1 Zn", "bonds_broken": "3 In–O and 2 Zn–O", "bonds_made": "2 In–O and 1 Zn–O"}, "saddle": {"its_unstable_mode_moves_most": "O", "moving_O's_metals": "Zn at 1.86 Å (4 O), Zn at 1.87 Å (4 O), Zn at 2.01 Å (5 O)", "atoms_within_3.5_Å_of_the_moving_O_xyz": "O 0.00 0.00 0.00; Zn -1.63 0.21 -0.88; Zn 0.42 1.24 1.33; Zn 0.59 -1.86 0.48; O 0.34 -2.23 -1.43; O 0.27 -1.19 2.50; In 2.06 -1.09 -1.88; O -3.01 -0.33 0.49; O 2.58 -1.66 0.18; In -1.87 -1.36 2.14; O 2.18 1.01 2.05; O 0.21 3.09 0.73; O -2.36 -1.47 -1.84", "imaginary_wavenumber_cm⁻¹": 76}, "end": {"it_is": "an oxide ion", "its_anions": [{"atom": "O", "its_metals_(and_how_many_O_each_has)": "Zn at 1.86 Å (4 O), Zn at 1.89 Å (4 O), In at 2.16 Å (6 O)", "Bader_charge_e": -1.27}]}, "end_over_the_start_eV": {"r²SCAN": 0.61, "HSE06": 0.67, "DD-PBE0": 0.7, "HISS": 0.73, "HSE06, relaxed": 0.67}, "barrier_eV": {"r²SCAN": 0.81, "HSE06": 0.9, "DD-PBE0": 0.92, "HISS": 0.95, "HSE06, relaxed": 0.91}, "barrier's_range_across_methods": {"eV": 0.14, "percent_of_their_mean": 16}, "zero-point_change_eV": 0.0, "rates": {"100 °C": {"prefactor_THz": 2.9, "log10_of_the_rate_per_second": {"r²SCAN": 1.5, "HSE06": 0.3, "DD-PBE0": 0.1, "HISS": -0.4, "HSE06, relaxed": 0.2}, "range_in_decades": 1.9}, "250 °C": {"prefactor_THz": 3.1, "log10_of_the_rate_per_second": {"r²SCAN": 4.7, "HSE06": 3.8, "DD-PBE0": 3.7, "HISS": 3.3, "HSE06, relaxed": 3.8}, "range_in_decades": 1.4}, "400 °C": {"prefactor_THz": 3.2, "log10_of_the_rate_per_second": {"r²SCAN": 6.4, "HSE06": 5.8, "DD-PBE0": 5.6, "HISS": 5.4, "HSE06, relaxed": 5.7}, "range_in_decades": 1.1}}}], "barriers_of_the_other_hops_that_were_found,_in_r²SCAN_at_the_lower_cutoff_eV": [0.9, 1.1, 1.2, 1.77, 1.77, 2.51], "notes": ["r²SCAN's search also met a minimum 0.17 eV under the start, with the defect 4.6 Å away and 12 of the atoms moved by over 0.5 Å."]}, {"charge": "0", "start": {"it_is": "a peroxide ion", "bonds": ["O–O at 1.485 Å"], "its_anions": [{"atom": "O", "its_metals_(and_how_many_O_each_has)": "Zn at 1.98 Å (4 O), In at 2.17 Å (5 O)", "Bader_charge_e": -0.72}, {"atom": "O", "its_metals_(and_how_many_O_each_has)": "Ga at 1.99 Å (5 O), Zn at 2.05 Å (4 O), In at 2.57 Å (6 O)", "Bader_charge_e": -0.74}]}, "other_charges'_lowest_forms,_with_electrons_at_the_conduction_edge": {"−1": {"away_Å": 0.5, "over_this_start,_with_that_move_but_no_barrier_eV": {"r²SCAN": -0.72, "HSE06": -0.36, "DD-PBE0": -0.74, "HISS": -0.54, "HSE06, relaxed": -0.59}}, "−2": {"away_Å": 0.9, "over_this_start,_with_that_move_but_no_barrier_eV": {"r²SCAN": -1.54, "HSE06": -1.87, "DD-PBE0": -2.79, "HISS": -2.67, "HSE06, relaxed": -1.93}}}, "search": "36 relaxations at neighbouring places, 17 NEBs and 21 saddles, some of which may be the same", "hops": [{"hop": "the O–O bond passes to another pair of O", "saddles_on_the_way": 1, "film's_change": {"furthest_move": "O by 1.38 Å", "move_over_0.5_Å": "3 O and 1 Ga", "bonds_broken": "1 Ga–O", "bonds_made": "1 Ga–O and 1 Zn–O"}, "saddle": {"its_unstable_mode_moves_most": "O", "bonds": ["O–O at 1.850 Å"], "its_anions": [{"atom": "O", "its_metals_(and_how_many_O_each_has)": "Ga at 1.94 Å (4 O), In at 2.15 Å (6 O), Ga at 2.21 Å (5 O)", "Bader_charge_e": -1.0}, {"atom": "O", "its_metals_(and_how_many_O_each_has)": "Ga at 1.88 Å (5 O), Zn at 2.27 Å (5 O), In at 2.35 Å (6 O)", "Bader_charge_e": -0.73}], "moving_O's_metals": "Ga at 1.88 Å (5 O), Zn at 2.27 Å (5 O), In at 2.35 Å (6 O)", "atoms_within_3.5_Å_of_the_moving_O_xyz": "O 0.00 0.00 0.00; O 0.89 -0.93 1.33; Ga 1.30 1.15 0.72; O -1.35 1.00 -1.31; Zn -0.33 -0.48 -2.19; In -0.70 -2.17 0.57; O -0.84 -2.24 -1.56; O 1.25 2.56 -0.57; O -2.51 -1.17 0.94; O 0.67 1.80 2.25; Zn -0.63 2.74 -0.93; O 1.57 -0.20 -2.58; O 3.01 0.78 0.12; In -3.11 0.09 -0.56", "imaginary_wavenumber_cm⁻¹": 272}, "end": {"it_is": "a peroxide ion", "bonds": ["O–O at 1.477 Å"], "its_anions": [{"atom": "O", "its_metals_(and_how_many_O_each_has)": "Ga at 1.94 Å (5 O)", "Bader_charge_e": -0.68}, {"atom": "O", "its_metals_(and_how_many_O_each_has)": "Ga at 1.93 Å (4 O), In at 2.13 Å (5 O)", "Bader_charge_e": -0.76}]}, "end_over_the_start_eV": {"r²SCAN": 0.32, "HSE06": 0.26, "DD-PBE0": 0.24, "HISS": 0.24, "HSE06, relaxed": 0.25}, "barrier_eV": {"r²SCAN": 0.98, "HSE06": 1.39, "DD-PBE0": 1.48, "HISS": 1.69, "HSE06, relaxed": 1.38}, "barrier's_range_across_methods": {"eV": 0.71, "percent_of_their_mean": 51}, "zero-point_change_eV": -0.05, "rates": {"100 °C": {"prefactor_THz": 50.0, "log10_of_the_rate_per_second": {"r²SCAN": 0.5, "HSE06": -5.1, "DD-PBE0": -6.3, "HISS": -9.1, "HSE06, relaxed": -4.9}, "range_in_decades": 9.6}, "250 °C": {"prefactor_THz": 41.0, "log10_of_the_rate_per_second": {"r²SCAN": 4.2, "HSE06": 0.2, "DD-PBE0": -0.7, "HISS": -2.6, "HSE06, relaxed": 0.3}, "range_in_decades": 6.8}, "400 °C": {"prefactor_THz": 37.0, "log10_of_the_rate_per_second": {"r²SCAN": 6.2, "HSE06": 3.2, "DD-PBE0": 2.5, "HISS": 0.9, "HSE06, relaxed": 3.2}, "range_in_decades": 5.3}}}], "barriers_of_the_other_hops_that_were_found,_in_r²SCAN_at_the_lower_cutoff_eV": [1.55, 1.8, 2.26], "notes": ["In r²SCAN, HSE06, DD-PBE0, HISS and relaxed HSE06, another charge's lowest form lies under the top of every hop that was found, so it may sooner change its charge in a film that has free electrons. Doing so in place may take more."]}], "note_on_the_runs": "A run of rough relaxations has up to four, with the time of all and the steps of the longest.", "run_times": ["rough r²SCAN relaxations of a search, in our DFT code, 15 runs (169 atoms): 336 to 2,107 s each on 4 vCPUs (AMD EPYC, Intel Xeon).", "rough r²SCAN bands, with their saddles and descents, in our DFT code, 35 runs (169 atoms): 276 to 4,232 s each on 4 vCPUs (AMD EPYC, AMD EPYC 9755, Intel Xeon).", "r²SCAN saddle search and single point, in our DFT code, 3 runs (169 atoms): 291 to 433 s each on 8 vCPUs (AMD EPYC 9755, Intel Xeon).", "single points in HSE06, DD-PBE0, HISS, with the search for lower states, in our DFT code, 6 runs (169 atoms): 39 to 67 s each on one H100.", "HSE06 saddle search and single point, in our DFT code, 3 runs (169 atoms): 31 to 41 s each on one H100.", "r²SCAN relaxation and single point, in our DFT code, 3 runs (169 atoms): 237 to 321 s each on 8 vCPUs (AMD EPYC 9755).", "HSE06 relaxation and single point, in our DFT code, 3 runs (169 atoms): 23 to 26 s each on one H100.", "the whole cell's rough r²SCAN force constants, by finite differences, in our DFT code, 5 runs (169 atoms): 174 to 225 s each on one H100."]}